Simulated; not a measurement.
{"formula": "Ba3Cu2Al9", "space_group": "Immm", "property": "orbital make-up of the electronic states", "method": {"name": "r²SCAN, with Löwdin's projections of the states", "program": "our DFT code", "known_error": "In our tests on 61 crystals, our DFT code and VASP agreed within 0.05 eV on a centre and 1 point on a share nine times in ten, but another choice of orbitals often changes a share by 10 to 60% of itself, and typically moves a centre by 0.1 eV, or by 0.3 for an early metal's d and 0.7 for a metal's p."}, "notes": ["Our DFT code projects the states on free atoms' orbitals, made orthogonal by Löwdin's method, and our own script averages over energy, so counts and shares are approximate.", "A shell's centre is the mean energy of the middle 80% of its filled states, over all its element's atoms, and its marks are the means around their 10% and 90% points. Its count includes its share of the bonds, so a formally empty shell has one too.", "Energies are from the Fermi level, and states are counted down to −12 eV, or −17 for Ba 5p and Al 3p. A shell may have gaps between its marks, so its centre is a mean and needn't be a level. Weight in a distant band can pull a mark far out, and the centre too.", "Densities of states are of both spins, and are converged to about 5%, except beside narrow peaks and in dips. Those at the Fermi level are averaged over about 0.1 eV, so beside a steep edge they take in its tail.", "The rest of the states lies in shells that aren't named, such as most elements' outer s, or in no orbital, as between the atoms. Most metals' empty p shells aren't projected on, so their neighbours' counts and shares take in part of that weight.", "The empty d shell of Ba is projected on for the shares, and not for the counts.", "The d shell of Ba is wide enough to take in part of the neighbours' states, so its weight at the Fermi level can be too high.", "These states are calculated without spin–orbit coupling, which would split Ba 5p."], "caution": "The crystal's structure or ground state is in some doubt; see the notes after the results.", "structure": {"cell": {"a": 4.318, "b": 12.032, "c": 12.625}, "sites": [["Ba", "2a", 0, 0, 0], ["Ba", "4i", 0, 0, 0.2916], ["Cu", "4h", 0, 0.2131, 0.5], ["Al", "2d", 0.5, 0, 0.5], ["Al", "8l", 0, 0.303, 0.1061], ["Al", "8l", 0, 0.3052, 0.3193]], "relaxed_in": "r²SCAN", "starting_structure": "a guess, made by putting other elements into a known structure and scaling its cell"}, "values": {"filled_shells": {"Ba 5p": {"electrons_per_atom": 5.9, "centre_eV": -13.79, "lower_mark_eV": -14.7, "upper_mark_eV": -12.7}, "Cu 3d": {"electrons_per_atom": 9.7, "centre_eV": -3.74, "lower_mark_eV": -4.5, "upper_mark_eV": -3.0}, "Al 3p": {"electrons_per_atom": 2.5, "centre_eV": -2.99, "lower_mark_eV": -7.4, "upper_mark_eV": -0.7}}, "states_at_the_fermi_level_per_eV_per_atom": 0.27, "mean_states_per_eV_per_atom_in_ranges_from_the_fermi_level": {"−1.5 to 0 eV": 0.43, "−0.3 to 0 eV": 0.26, "0 to 0.3 eV": 0.36, "0 to 1.5 eV": 0.46}, "shares_at_the_fermi_level_percent": {"Al 3p": 46, "Ba 5d": 31, "Cu 3d": 3, "the rest": 20}, "states_at_the_fermi_level_per_eV_per_atom_of_its_element": {"Ba 5d": 0.39, "Cu 3d": 0.062, "Al 3p": 0.19}}, "ground_state": {"method": "r²SCAN", "program": "our DFT code", "energy_above_hull_meV_per_atom": 96, "magnetic_order": "none"}, "notes_on_the_results": {"notes": ["Within 1.5 eV of the Fermi level the density of states, per eV and atom and averaged over about 0.1 eV, is highest (0.65) at −1.45 eV. Within 1.5 eV of the Fermi level it is lowest (0.24) at −0.10 eV.", "The remaining notes are on the crystal's structure and ground state.", "The crystal's relaxation moved far from the starting structure."]}, "run_times": {"this_property": ["Our DFT code, r²SCAN single point with density of states, 2 runs (14 atoms, 9×9×9 k-mesh, 16×16×16 k-mesh for the density of states): 92 to 94 s each on 16 vCPUs (AMD EPYC).", "Of these, the runs added for the analysis of the shells (methods run: r²SCAN) used 25 vCPU-minutes.", "Of these, the runs added for the analysis of the Fermi level (methods run: r²SCAN) used 25 vCPU-minutes.", "A calculation may also rest on runs that weren't added for it."]}}